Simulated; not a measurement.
{"material": "amorphous Si₁₈Ge₁₇S₆₅", "family": "chalcogenide glasses", "design": {"Ge": 17, "As": 0, "Sb": 0, "Si": 18, "Ga": 0, "chalcogens": {"S": 100}}, "nominal_atomic_percent": {"Si": 18, "Ge": 17, "S": 65.0}, "method": "One small cell of this glass, which a learned potential quenched from the melt. r²SCAN-D3 in the DFT code relaxed the atoms without spin, in a cell whose volume the potential had set, and HSE06 was run on the result. A gap lies between a cell's highest filled and lowest empty levels at Γ. The gap without tail states leaves about four orbitals per hundred atoms out of each band. The formation energy is from the elements' crystals, with no correction. The quench is many orders of magnitude faster than any real melt's, and the glass has no hydrogen or pores, so a deposited film may be denser or lighter. This composition may crystallise or unmix when it is really melted. In tests r²SCAN-D3 lowered the potential's resting cells by 20 to 75 meV/atom, so the potential's structures are approximate.", "check_against_measurements": "None of these values has been checked against measurements.", "atoms_in_the_cell": {"Ge": 13, "S": 51, "Si": 14}, "shows_crystalline_order": false, "formation_energy_ev_per_atom": -0.464, "r2scan_gap_ev": 0.932, "r2scan_gap_without_tail_states_ev": 2.245, "hse06_gap_ev": 1.464, "hse06_gap_without_tail_states_ev": 2.935, "relaxation": {"converged": true, "steps": 23, "energy_change_ev": -2.347, "largest_force_left_ev_per_angstrom": 0.042}, "structure_from_the_learned_potential": {"cubic_cell_side_angstrom": 13.404, "positions_angstrom": {"Ge": [[11.919, 1.974, 0.013], [9.256, 0.788, 0.819], [2.498, 12.811, 9.369], [10.532, 7.53, 0.694], [6.009, 0.863, 0.858], [12.457, 10.338, 0.068], [9.666, 6.169, 8.62], [6.662, 2.816, 9.335], [0.957, 11.628, 11.589], [0.544, 10.649, 3.373], [3.994, 0.485, 7.006], [12.992, 5.666, 9.59], [1.478, 0.502, 4.433]], "S": [[9.915, 5.752, 12.87], [5.606, 7.108, 1.002], [10.409, 10.946, 7.332], [9.838, 2.144, 12.465], [9.343, 4.194, 7.393], [9.743, 11.469, 4.237], [11.507, 8.345, 5.235], [7.051, 4.84, 4.737], [2.044, 8.993, 3.024], [1.583, 5.675, 3.061], [6.237, 7.617, 11.286], [7.09, 11.964, 6.702], [3.796, 0.141, 4.855], [8.516, 7.357, 6.893], [4.507, 7.27, 4.333], [0.872, 11.286, 9.386], [12.004, 10.483, 2.232], [1.285, 3.82, 6.028], [9.106, 8.046, 2.386], [4.262, 2.225, 0.525], [4.715, 2.179, 10.514], [12.21, 7.023, 2.058], [1.478, 7.32, 6.2], [4.282, 3.706, 4.112], [5.846, 1.908, 7.047], [7.689, 0.713, 9.523], [4.365, 12.14, 8.364], [11.153, 1.257, 2.041], [6.83, 4.308, 12.492], [7.51, 10.004, 0.313], [7.599, 1.975, 1.892], [12.418, 12.328, 12.425], [12.724, 4.106, 0.449], [11.811, 3.938, 10.421], [1.746, 5.267, 9.076], [2.171, 1.209, 8.088], [1.506, 12.463, 2.583], [2.622, 13.118, 11.585], [1.482, 2.331, 2.939], [6.506, 13.1, 12.408], [4.396, 10.179, 12.932], [4.346, 5.338, 7.206], [11.926, 6.664, 7.961], [9.289, 0.875, 6.409], [1.118, 9.772, 12.837], [10.75, 9.175, 12.622], [5.428, 12.449, 2.038], [3.73, 5.149, 12.152], [13.067, 6.747, 11.563], [10.297, 5.375, 4.384], [13.257, 11.089, 5.471]], "Si": [[10.705, 7.314, 3.558], [5.012, 5.389, 5.186], [9.129, 12.169, 6.154], [2.355, 7.258, 4.254], [2.203, 5.471, 7.009], [4.916, 3.367, 12.237], [5.597, 6.049, 12.574], [5.942, 8.734, 13.077], [11.866, 5.118, 12.207], [7.468, 0.515, 7.454], [11.199, 10.454, 5.419], [2.184, 3.914, 4.1], [5.951, 11.444, 0.235], [8.732, 5.549, 5.887]]}}, "structure_relaxed_by_dft": {"cubic_cell_side_angstrom": 13.404, "positions_angstrom": {"Ge": [[11.236, 2.438, 0.642], [9.536, 13.365, 0.885], [2.482, 12.685, 9.201], [10.502, 7.594, 0.792], [6.144, 13.38, 0.793], [12.405, 10.449, 13.357], [9.476, 6.803, 8.883], [6.369, 3.009, 9.527], [0.833, 11.587, 11.38], [0.652, 10.872, 3.218], [4.134, 0.481, 7.083], [12.929, 6.112, 9.734], [2.329, 0.598, 3.689]], "S": [[9.908, 5.816, 12.949], [4.845, 6.8, 0.645], [10.881, 11.456, 7.287], [9.868, 1.802, 12.584], [9.088, 4.727, 7.722], [9.716, 11.605, 4.273], [11.709, 8.683, 5.161], [7.11, 5.321, 4.825], [2.241, 9.278, 3.066], [1.591, 5.851, 3.266], [5.459, 6.68, 10.862], [7.457, 12.096, 7.199], [3.915, 13.165, 4.875], [8.59, 7.925, 6.922], [4.556, 7.471, 4.293], [0.932, 11.093, 9.193], [12.124, 10.754, 2.129], [1.386, 4.189, 6.373], [9.113, 8.198, 2.448], [4.337, 1.319, 0.664], [4.853, 1.542, 10.606], [12.195, 7.099, 2.125], [1.643, 7.748, 6.315], [4.319, 3.876, 4.322], [5.848, 1.942, 7.062], [8.14, 1.422, 9.498], [4.418, 12.037, 8.265], [11.124, 1.195, 2.341], [6.491, 3.835, 12.612], [7.299, 9.047, 12.982], [7.694, 0.979, 1.937], [12.248, 12.287, 12.099], [12.789, 3.926, 0.379], [11.75, 4.257, 10.354], [1.769, 5.896, 9.307], [2.186, 1.115, 7.906], [1.666, 12.649, 2.133], [2.455, 13.108, 11.383], [1.279, 2.475, 3.455], [6.81, 12.507, 12.232], [4.344, 9.848, 12.04], [4.447, 5.716, 7.359], [11.874, 7.274, 8.29], [9.269, 1.166, 6.185], [1.095, 9.913, 12.843], [10.715, 9.221, 12.673], [5.47, 11.412, 1.636], [3.246, 4.148, 12.426], [13.249, 6.736, 11.916], [10.363, 5.66, 4.689], [13.366, 11.634, 5.178]], "Si": [[10.723, 7.477, 3.662], [5.084, 5.658, 5.31], [9.32, 12.442, 6.201], [2.422, 7.538, 4.348], [2.292, 5.925, 7.257], [4.733, 2.601, 12.395], [4.986, 5.368, 12.492], [5.469, 8.086, 12.457], [11.863, 5.184, 12.26], [7.688, 0.793, 7.581], [11.376, 10.762, 5.333], [2.247, 4.197, 4.442], [5.997, 10.74, 13.085], [8.735, 6.016, 6.125]]}}, "run_times": ["a learned potential's quench at 0.5 K/ps in LAMMPS, 4 melts to a run, 4 runs (400 atoms): 4,416 to 6,296 s each on 4 vCPUs (AMD EPYC, Intel Xeon).", "a learned potential's quench of 6 small cells in LAMMPS (80 atoms): 182 s on 4 vCPUs (AMD EPYC).", "r²SCAN-D3 relaxation, 6 runs (78 to 82 atoms): 107 to 211 s each on 16 vCPUs (AMD EPYC, Intel Xeon).", "r²SCAN-D3 single point, 6 runs (78 to 82 atoms): 7 to 20 s each on 16 vCPUs (AMD EPYC, Intel Xeon).", "HSE06 single point, 5 runs (78 to 82 atoms): 17 to 42 s each on 16 vCPUs (AMD EPYC, Intel Xeon).", "HSE06 single point (80 atoms): 193 s on 16 vCPUs (Intel Xeon)."]}